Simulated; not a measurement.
{"series": "Thermal ALD on RuAl(100) with Al(N(CH3)2)3 and then H2", "what_changes": "the metal's precursor", "about": "These values are gathered from the members' own records, and the series may have further members that aren't given here. A pair of members is compared in the methods that have both. The methods disagree on it if two put it in opposite orders, each by more than any stated margin, and it's otherwise too close to tell if one is within that margin. Signs are counted likewise. A percentage is null where the mean size is within the margin. Agreement between methods doesn't show that they're right.", "quantities": [{"quantity": "the lowest temperature at which the precursor by itself goes on depositing its metal, or a carbide, nitride, oxide or phosphide of it, in K", "methods_and_checks": ["Our own mean-field simulations of thermal ALD on one face of the film, every 25 °C from 50 to 650 °C, with rate constants from plane-wave DFT: rev-vdW-DF2's structures and vibrations, and each functional's single points. Doses are 10 Pa of the precursor for 2 s and 100 Pa of each co-reactant for 10 s. optB88-vdW is close kin to rev-vdW-DF2, and RPBE has no dispersion, which can give a molecule a false barrier to landing. The model has only the film's own surface and buries free carbon only where a quantity says so, so it can miss the decomposition that ends a real window. It assumes that by-products never return, so that an uphill cycle can run, that a dose of Si or B limits itself, and that just one layer of a compound film can react in a cycle, and mixes freely. It also assumes that H and a co-reactant's own species don't crowd the precursor's, though in DFT's layers they do. Many windows rest on that, so a note gives rev-vdW-DF2's value with shared crowding where it differs. Each cycle has its own list of steps, whose choice can change a carbon-bearing precursor's growth hundreds of times, and decide whether there is any. A full layer can jam, since a step's products need their whole size in it, which can give a false lack of growth. Growth can be very sensitive to those sizes: making one residue 7% smaller cut one cycle's a hundredfold, and giving fragments that differ only in H their own sizes, in place of one, moved some onsets by over 200 K, in several functionals alike. Growth counts as the film's where it's near its composition, the precursor doesn't go on depositing with its residues, and no one foreign solid stays favoured, with over one atom a nm² of its foreign elements on the face, through all the doses (in unlimited growth, the precursor's) of the last cycle, or of most of the last ones where they swing. One usually is after some dose, so a real film may be impure. Growth doesn't count as self-limited where a longer dose of the precursor, or of a co-reactant with Al or Zn, was found to raise the deposit steeply, to several layers. All four functionals put every checked deposition from a halide, a carbonyl or RuO4 too far uphill, by about half of its enthalpy's mean size, so a lack of growth, or etching, may be false even where they agree. This model missed our pass mark against published processes (70% of each outcome right, and temperatures within 50 K, better than guessing their median and 75% in order). So did an earlier version, whose cases guided its changes. It ran at its own doses, on flat faces, and is fitted to no case, but wasn't built blind to any. Growth counted, self-limited or not, at any temperature that the paper tried, unless one foreign solid stayed favoured. The figures are rev-vdW-DF2's. Its new cases are too few for a pass. Of 6 processes that grew the metal, it grew it in 3, but all of those are just old cases with one more dose. In 6 that grew an oxide or a nitride, it grew no metal, but nothing else either. For 7 precursors, its temperatures of decomposition were a mean 219 K from the published ones (42% of the absolute temperature; +162 K with its sign), or 120 K (23%; +40 K) if their carbon can become graphite, against 85 K for guessing their median. Many of the published ones are only upper bounds, and one is disputed. On the old cases, which are no test of the changes, it grew the metal in 19 of the 24 that did (RPBE in 4, and rev-vdW-DF2 in 2 if every adsorbate crowds every other), and wrongly in 3 of the 11 that didn't. It was off by 78 K (16%; +58 K) in 18 lowest reported temperatures of growth, against 47 K for guessing, and by 267 K (50%; +255 K) in 8 of decomposition, or 126 K (24%; +37 K) with graphite, against 86 K. Temperatures outside 50 to 650 °C count as those ends, and without graphite 9 of the 15 precursors didn't decompose below 650 °C. Most of the processes that grew the metal burn the ligands of Ru, Rh or Ir, and none confirms the model's growth from a chloride, or of a silicide or an aluminide. The model also missed our pass mark on published processes for Co, Cu, Ni, Pt, W and four nitrides, with no silicide or aluminide among them. They were listed beforehand, but the model was then changed after runs on closely related cycles, and a few weren't calculated. In rev-vdW-DF2 it grew the metal in 13 of 15 that did (7 if every adsorbate crowds every other, and 4 in RPBE), though two of those were only a Cu precursor's own decomposition. The count stayed at 13 until more of nitrogen's steps were added, which made it 14, but that came after these results had been seen, so the gain is no test. It grew the metal in just 2 of 12 more that had been set aside as poorer tests. It grew a conducting nitride in 2 of 10 that did, and only from 450 °C. Of 28 that gave an oxide, another nitride or nothing, it wrongly grew the conductor in 11 (4 with that crowding), and nothing in 14. With O₂ or O₃ as the only co-reactant, all 12 processes of Co, Cu, Ni and W really gave oxides, but it gave the metal in 7. It was off by a mean 122 K (23% of the absolute temperature; +89 K with its sign) in 11 lowest reported temperatures of growth, most of all on the nitrides, against 79 K for guessing their median. In 11 temperatures of decomposition, many only bounds and none on Cu or Ni, it was off by 264 K (51%; +264 K), or 135 K (26%; +84 K) with graphite, against 66 K. Those figures count as 650 °C the 2 that didn't grow below that, and the 7 that didn't decompose (1 with graphite)."], "members": [{"member": "Ru(C6H6)(chd)", "note": "No temperature can be given in r²SCAN+rVV10 and RPBE. Any metal from the precursor by itself grows at this compound face's rates, though it would soon cover the face, so such growth may be false. The precursor's carbon has no sink in the model's main runs, so any that stays shuts the face, and limits the growth by assumption. A lack of deposition by the precursor alone, or a window's upper end, is therefore no sign that it's stable. In the other limit, if its carbon can also become graphite with no barrier, which may be too easy, the precursor alone first goes on depositing at 475 °C in rev-vdW-DF2. Only bare C atoms and chains become graphite, so any other fragments can jam the face, and delay that by over 100 K.", "rev-vdW-DF2": 873.0, "optB88-vdW": 848.0}, {"member": "Ru(CO)5", "note": "Any metal from the precursor by itself grows at this compound face's rates, though it would soon cover the face, so such growth may be false. The precursor's carbon has no sink in the model's main runs, so any that stays shuts the face, and limits the growth by assumption. A lack of deposition by the precursor alone, or a window's upper end, is therefore no sign that it's stable. In the other limit, if its carbon can also become graphite with no barrier, which may be too easy, the precursor alone first goes on depositing at 425 °C in rev-vdW-DF2. Only bare C atoms and chains become graphite, so any other fragments can jam the face, and delay that by over 100 K.", "rev-vdW-DF2": 698.0, "r²SCAN+rVV10": 773.0, "optB88-vdW": 698.0, "RPBE": 798.0}, {"member": "Ru(EtCp)2", "note": "No temperature can be given in rev-vdW-DF2, r²SCAN+rVV10, optB88-vdW and RPBE. Its outcome depends on steps whose tops weren't found. The precursor's carbon has no sink in the model's main runs, so any that stays shuts the face, and limits the growth by assumption. A lack of deposition by the precursor alone, or a window's upper end, is therefore no sign that it's stable. In the other limit, if its carbon can also become graphite with no barrier, which may be too easy, the precursor alone still stops up to 650 °C in rev-vdW-DF2. Other residues, or fragments that don't reach bare C, can still shut the face, so that is no sign of stability either."}, {"member": "Ru(Me-amd)2(CO)2", "note": "No temperature can be given in RPBE. Its outcome depends on steps whose tops weren't found. Any metal from the precursor by itself grows at this compound face's rates, though it would soon cover the face, so such growth may be false. As the precursor lands, a ligand already lets go of much of its hold on the metal, so its binding includes that, and its first barriers aren't those of the whole molecule. Whether a search finds such a form is partly chance, and can make similar precursors' binding differ by over 2 eV. The precursor's carbon has no sink in the model's main runs, so any that stays shuts the face, and limits the growth by assumption. A lack of deposition by the precursor alone, or a window's upper end, is therefore no sign that it's stable. In the other limit, if its carbon can also become graphite with no barrier, which may be too easy, the precursor alone first goes on depositing at 400 °C in rev-vdW-DF2. Only bare C atoms and chains become graphite, so any other fragments can jam the face, and delay that by over 100 K.", "rev-vdW-DF2": 673.0, "r²SCAN+rVV10": 723.0, "optB88-vdW": 698.0}, {"member": "Ru(acac)2(CO)2", "note": "No temperature can be given in rev-vdW-DF2, r²SCAN+rVV10, optB88-vdW and RPBE. As the precursor lands, a ligand already lets go of much of its hold on the metal, so its binding includes that, and its first barriers aren't those of the whole molecule. Whether a search finds such a form is partly chance, and can make similar precursors' binding differ by over 2 eV. The precursor's carbon has no sink in the model's main runs, so any that stays shuts the face, and limits the growth by assumption. A lack of deposition by the precursor alone, or a window's upper end, is therefore no sign that it's stable. In the other limit, if its carbon can also become graphite with no barrier, which may be too easy, the precursor alone still stops up to 650 °C in rev-vdW-DF2. Other residues, or fragments that don't reach bare C, can still shut the face, so that is no sign of stability either. Near or below the simulated amounts of O*, DFT's layers rebuild the face or react, so their saturation is unsure, and a real face may go on reacting."}, {"member": "Ru(acac)3", "note": "No temperature can be given in rev-vdW-DF2, r²SCAN+rVV10, optB88-vdW and RPBE. The precursor's carbon has no sink in the model's main runs, so any that stays shuts the face, and limits the growth by assumption. A lack of deposition by the precursor alone, or a window's upper end, is therefore no sign that it's stable. In the other limit, if its carbon can also become graphite with no barrier, which may be too easy, the precursor alone still stops up to 650 °C in rev-vdW-DF2. Other residues, or fragments that don't reach bare C, can still shut the face, so that is no sign of stability either. Near or below the simulated amounts of O*, DFT's layers rebuild the face or react, so their saturation is unsure, and a real face may go on reacting."}, {"member": "Ru(chd)(CO)3", "note": "No temperature can be given in RPBE. Any metal from the precursor by itself grows at this compound face's rates, though it would soon cover the face, so such growth may be false. The precursor's carbon has no sink in the model's main runs, so any that stays shuts the face, and limits the growth by assumption. A lack of deposition by the precursor alone, or a window's upper end, is therefore no sign that it's stable. In the other limit, if its carbon can also become graphite with no barrier, which may be too easy, the precursor alone first goes on depositing at 425 °C in rev-vdW-DF2. Only bare C atoms and chains become graphite, so any other fragments can jam the face, and delay that by over 100 K.", "rev-vdW-DF2": 698.0, "r²SCAN+rVV10": 773.0, "optB88-vdW": 698.0}, {"member": "Ru(dmbd)(CO)3", "note": "No temperature can be given in RPBE. Any metal from the precursor by itself grows at this compound face's rates, though it would soon cover the face, so such growth may be false. The precursor's carbon has no sink in the model's main runs, so any that stays shuts the face, and limits the growth by assumption. A lack of deposition by the precursor alone, or a window's upper end, is therefore no sign that it's stable. In the other limit, if its carbon can also become graphite with no barrier, which may be too easy, the precursor alone first goes on depositing at 425 °C in rev-vdW-DF2. Only bare C atoms and chains become graphite, so any other fragments can jam the face, and delay that by over 100 K.", "rev-vdW-DF2": 698.0, "r²SCAN+rVV10": 773.0, "optB88-vdW": 698.0}, {"member": "Ru(tmm)(CO)3", "note": "With shared crowding, 698 K. Any metal from the precursor by itself grows at this compound face's rates, though it would soon cover the face, so such growth may be false. The precursor's carbon has no sink in the model's main runs, so any that stays shuts the face, and limits the growth by assumption. A lack of deposition by the precursor alone, or a window's upper end, is therefore no sign that it's stable. In the other limit, if its carbon can also become graphite with no barrier, which may be too easy, the precursor alone first goes on depositing at 400 °C in rev-vdW-DF2. Only bare C atoms and chains become graphite, so any other fragments can jam the face, and delay that by over 100 K.", "rev-vdW-DF2": 673.0, "r²SCAN+rVV10": 698.0, "optB88-vdW": 698.0, "RPBE": 823.0}, {"member": "Ru3(CO)12", "note": "Any metal from the precursor by itself grows at this compound face's rates, though it would soon cover the face, so such growth may be false. The precursor's carbon has no sink in the model's main runs, so any that stays shuts the face, and limits the growth by assumption. A lack of deposition by the precursor alone, or a window's upper end, is therefore no sign that it's stable. In the other limit, if its carbon can also become graphite with no barrier, which may be too easy, the precursor alone first goes on depositing at 425 °C in rev-vdW-DF2. Only bare C atoms and chains become graphite, so any other fragments can jam the face, and delay that by over 100 K.", "rev-vdW-DF2": 698.0, "r²SCAN+rVV10": 773.0, "optB88-vdW": 698.0, "RPBE": 798.0}, {"member": "RuCl4", "note": "Any metal from the precursor by itself grows at this compound face's rates, though it would soon cover the face, so such growth may be false. RuCl3 (which is assumed to be as volatile as RuI3) leaves as fast as its vapour pressure in the model allows at 400 to 600 °C in rev-vdW-DF2; 350 to 600 °C in r²SCAN+rVV10; 425 to 650 °C in optB88-vdW. That rate is an upper bound, and the pressure can be several powers of ten off, so any etching, onset or end of growth there is unsure. Each functional takes free RuCl4 at its own lowest spin, with 0 unpaired electrons in rev-vdW-DF2, but 4 in r²SCAN+rVV10. On the face they all began from rev-vdW-DF2's spin, so one that favours another may bind it too weakly, by up to several tenths of an eV.", "rev-vdW-DF2": 548.0, "optB88-vdW": 548.0, "RPBE": 473.0}, {"member": "RuCp2", "note": "No temperature can be given in rev-vdW-DF2, r²SCAN+rVV10, optB88-vdW and RPBE. The precursor's carbon has no sink in the model's main runs, so any that stays shuts the face, and limits the growth by assumption. A lack of deposition by the precursor alone, or a window's upper end, is therefore no sign that it's stable. In the other limit, if its carbon can also become graphite with no barrier, which may be too easy, the precursor alone first goes on depositing at 525 °C in rev-vdW-DF2. Only bare C atoms and chains become graphite, so any other fragments can jam the face, and delay that by over 100 K."}, {"member": "RuF5", "note": "None up to 923 K in rev-vdW-DF2, r²SCAN+rVV10, optB88-vdW and RPBE. AlF or AlF3 or RuF4 (which is assumed to be as volatile as RhF4) leaves as fast as its vapour pressure in the model allows at 375 °C in rev-vdW-DF2; 175 and 475 to 525 °C in r²SCAN+rVV10; 150 to 175 and 425 °C in optB88-vdW. That rate is an upper bound, and the pressure can be several powers of ten off, so any etching, onset or end of growth there is unsure. Near or below the simulated amounts of F*, DFT's layers rebuild the face or react, so their saturation is unsure, and a real face may go on reacting."}, {"member": "RuH2(PF3)4", "note": "None up to 923 K in RPBE. With shared crowding, 698 K. Any metal from the precursor by itself grows at this compound face's rates, though it would soon cover the face, so such growth may be false. AlF3 leaves as fast as its vapour pressure in the model allows at 425 °C in optB88-vdW. That rate is an upper bound, and the pressure can be several powers of ten off, so any etching, onset or end of growth there is unsure.", "rev-vdW-DF2": 673.0, "r²SCAN+rVV10": 723.0, "optB88-vdW": 798.0}, {"member": "RuO4", "note": "None up to 923 K in rev-vdW-DF2, r²SCAN+rVV10, optB88-vdW and RPBE. Near or below the simulated amounts of O*, DFT's layers rebuild the face or react, so their saturation is unsure, and a real face may go on reacting."}, {"member": "[RuCl2(CO)3]2", "note": "Any metal from the precursor by itself grows at this compound face's rates, though it would soon cover the face, so such growth may be false. The precursor's carbon has no sink in the model's main runs, so any that stays shuts the face, and limits the growth by assumption. A lack of deposition by the precursor alone, or a window's upper end, is therefore no sign that it's stable. In the other limit, if its carbon can also become graphite with no barrier, which may be too easy, the precursor alone first goes on depositing at 475 °C in rev-vdW-DF2. Only bare C atoms and chains become graphite, so any other fragments can jam the face, and delay that by over 100 K.", "rev-vdW-DF2": 748.0, "r²SCAN+rVV10": 798.0, "optB88-vdW": 798.0, "RPBE": 848.0}]}, {"quantity": "the lowest temperature at which one dose of the precursor by itself leaves a C atom a nm² in broken ligands, in K", "methods_and_checks": ["Our own mean-field simulations of thermal ALD on one face of the film, every 25 °C from 50 to 650 °C, with rate constants from plane-wave DFT: rev-vdW-DF2's structures and vibrations, and each functional's single points. Doses are 10 Pa of the precursor for 2 s and 100 Pa of each co-reactant for 10 s. optB88-vdW is close kin to rev-vdW-DF2, and RPBE has no dispersion, which can give a molecule a false barrier to landing. The model has only the film's own surface and buries free carbon only where a quantity says so, so it can miss the decomposition that ends a real window. It assumes that by-products never return, so that an uphill cycle can run, that a dose of Si or B limits itself, and that just one layer of a compound film can react in a cycle, and mixes freely. It also assumes that H and a co-reactant's own species don't crowd the precursor's, though in DFT's layers they do. Many windows rest on that, so a note gives rev-vdW-DF2's value with shared crowding where it differs. Each cycle has its own list of steps, whose choice can change a carbon-bearing precursor's growth hundreds of times, and decide whether there is any. A full layer can jam, since a step's products need their whole size in it, which can give a false lack of growth. Growth can be very sensitive to those sizes: making one residue 7% smaller cut one cycle's a hundredfold, and giving fragments that differ only in H their own sizes, in place of one, moved some onsets by over 200 K, in several functionals alike. Growth counts as the film's where it's near its composition, the precursor doesn't go on depositing with its residues, and no one foreign solid stays favoured, with over one atom a nm² of its foreign elements on the face, through all the doses (in unlimited growth, the precursor's) of the last cycle, or of most of the last ones where they swing. One usually is after some dose, so a real film may be impure. Growth doesn't count as self-limited where a longer dose of the precursor, or of a co-reactant with Al or Zn, was found to raise the deposit steeply, to several layers. All four functionals put every checked deposition from a halide, a carbonyl or RuO4 too far uphill, by about half of its enthalpy's mean size, so a lack of growth, or etching, may be false even where they agree. This model missed our pass mark against published processes (70% of each outcome right, and temperatures within 50 K, better than guessing their median and 75% in order). So did an earlier version, whose cases guided its changes. It ran at its own doses, on flat faces, and is fitted to no case, but wasn't built blind to any. Growth counted, self-limited or not, at any temperature that the paper tried, unless one foreign solid stayed favoured. The figures are rev-vdW-DF2's. Its new cases are too few for a pass. Of 6 processes that grew the metal, it grew it in 3, but all of those are just old cases with one more dose. In 6 that grew an oxide or a nitride, it grew no metal, but nothing else either. For 7 precursors, its temperatures of decomposition were a mean 219 K from the published ones (42% of the absolute temperature; +162 K with its sign), or 120 K (23%; +40 K) if their carbon can become graphite, against 85 K for guessing their median. Many of the published ones are only upper bounds, and one is disputed. On the old cases, which are no test of the changes, it grew the metal in 19 of the 24 that did (RPBE in 4, and rev-vdW-DF2 in 2 if every adsorbate crowds every other), and wrongly in 3 of the 11 that didn't. It was off by 78 K (16%; +58 K) in 18 lowest reported temperatures of growth, against 47 K for guessing, and by 267 K (50%; +255 K) in 8 of decomposition, or 126 K (24%; +37 K) with graphite, against 86 K. Temperatures outside 50 to 650 °C count as those ends, and without graphite 9 of the 15 precursors didn't decompose below 650 °C. Most of the processes that grew the metal burn the ligands of Ru, Rh or Ir, and none confirms the model's growth from a chloride, or of a silicide or an aluminide. The model also missed our pass mark on published processes for Co, Cu, Ni, Pt, W and four nitrides, with no silicide or aluminide among them. They were listed beforehand, but the model was then changed after runs on closely related cycles, and a few weren't calculated. In rev-vdW-DF2 it grew the metal in 13 of 15 that did (7 if every adsorbate crowds every other, and 4 in RPBE), though two of those were only a Cu precursor's own decomposition. The count stayed at 13 until more of nitrogen's steps were added, which made it 14, but that came after these results had been seen, so the gain is no test. It grew the metal in just 2 of 12 more that had been set aside as poorer tests. It grew a conducting nitride in 2 of 10 that did, and only from 450 °C. Of 28 that gave an oxide, another nitride or nothing, it wrongly grew the conductor in 11 (4 with that crowding), and nothing in 14. With O₂ or O₃ as the only co-reactant, all 12 processes of Co, Cu, Ni and W really gave oxides, but it gave the metal in 7. It was off by a mean 122 K (23% of the absolute temperature; +89 K with its sign) in 11 lowest reported temperatures of growth, most of all on the nitrides, against 79 K for guessing their median. In 11 temperatures of decomposition, many only bounds and none on Cu or Ni, it was off by 264 K (51%; +264 K), or 135 K (26%; +84 K) with graphite, against 66 K. Those figures count as 650 °C the 2 that didn't grow below that, and the 7 that didn't decompose (1 with graphite)."], "members": [{"member": "Ru(C6H6)(chd)", "note": "None up to 923 K in RPBE. Perhaps lower in rev-vdW-DF2 and optB88-vdW. Any metal from the precursor by itself grows at this compound face's rates, though it would soon cover the face, so such growth may be false. The precursor's carbon has no sink in the model's main runs, so any that stays shuts the face, and limits the growth by assumption. A lack of deposition by the precursor alone, or a window's upper end, is therefore no sign that it's stable. In the other limit, if its carbon can also become graphite with no barrier, which may be too easy, the precursor alone first goes on depositing at 475 °C in rev-vdW-DF2. Only bare C atoms and chains become graphite, so any other fragments can jam the face, and delay that by over 100 K.", "rev-vdW-DF2": 323.0, "r²SCAN+rVV10": 848.0, "optB88-vdW": 323.0}, {"member": "Ru(CO)5", "note": "None up to 923 K in rev-vdW-DF2, r²SCAN+rVV10, optB88-vdW and RPBE. Any metal from the precursor by itself grows at this compound face's rates, though it would soon cover the face, so such growth may be false. The precursor's carbon has no sink in the model's main runs, so any that stays shuts the face, and limits the growth by assumption. A lack of deposition by the precursor alone, or a window's upper end, is therefore no sign that it's stable. In the other limit, if its carbon can also become graphite with no barrier, which may be too easy, the precursor alone first goes on depositing at 425 °C in rev-vdW-DF2. Only bare C atoms and chains become graphite, so any other fragments can jam the face, and delay that by over 100 K."}, {"member": "Ru(EtCp)2", "note": "None up to 923 K in rev-vdW-DF2, r²SCAN+rVV10, optB88-vdW and RPBE. Its outcome depends on steps whose tops weren't found. The precursor's carbon has no sink in the model's main runs, so any that stays shuts the face, and limits the growth by assumption. A lack of deposition by the precursor alone, or a window's upper end, is therefore no sign that it's stable. In the other limit, if its carbon can also become graphite with no barrier, which may be too easy, the precursor alone still stops up to 650 °C in rev-vdW-DF2. Other residues, or fragments that don't reach bare C, can still shut the face, so that is no sign of stability either."}, {"member": "Ru(Me-amd)2(CO)2", "note": "None up to 923 K in RPBE. Its outcome depends on steps whose tops weren't found. Any metal from the precursor by itself grows at this compound face's rates, though it would soon cover the face, so such growth may be false. As the precursor lands, a ligand already lets go of much of its hold on the metal, so its binding includes that, and its first barriers aren't those of the whole molecule. Whether a search finds such a form is partly chance, and can make similar precursors' binding differ by over 2 eV. The precursor's carbon has no sink in the model's main runs, so any that stays shuts the face, and limits the growth by assumption. A lack of deposition by the precursor alone, or a window's upper end, is therefore no sign that it's stable. In the other limit, if its carbon can also become graphite with no barrier, which may be too easy, the precursor alone first goes on depositing at 400 °C in rev-vdW-DF2. Only bare C atoms and chains become graphite, so any other fragments can jam the face, and delay that by over 100 K.", "rev-vdW-DF2": 523.0, "optB88-vdW": 548.0}, {"member": "Ru(acac)2(CO)2", "note": "Perhaps lower in rev-vdW-DF2, r²SCAN+rVV10, optB88-vdW and RPBE. As the precursor lands, a ligand already lets go of much of its hold on the metal, so its binding includes that, and its first barriers aren't those of the whole molecule. Whether a search finds such a form is partly chance, and can make similar precursors' binding differ by over 2 eV. The precursor's carbon has no sink in the model's main runs, so any that stays shuts the face, and limits the growth by assumption. A lack of deposition by the precursor alone, or a window's upper end, is therefore no sign that it's stable. In the other limit, if its carbon can also become graphite with no barrier, which may be too easy, the precursor alone still stops up to 650 °C in rev-vdW-DF2. Other residues, or fragments that don't reach bare C, can still shut the face, so that is no sign of stability either. Near or below the simulated amounts of O*, DFT's layers rebuild the face or react, so their saturation is unsure, and a real face may go on reacting.", "rev-vdW-DF2": 323.0, "r²SCAN+rVV10": 323.0, "optB88-vdW": 323.0, "RPBE": 323.0}, {"member": "Ru(acac)3", "note": "Perhaps lower in rev-vdW-DF2, r²SCAN+rVV10 and optB88-vdW. The precursor's carbon has no sink in the model's main runs, so any that stays shuts the face, and limits the growth by assumption. A lack of deposition by the precursor alone, or a window's upper end, is therefore no sign that it's stable. In the other limit, if its carbon can also become graphite with no barrier, which may be too easy, the precursor alone still stops up to 650 °C in rev-vdW-DF2. Other residues, or fragments that don't reach bare C, can still shut the face, so that is no sign of stability either. Near or below the simulated amounts of O*, DFT's layers rebuild the face or react, so their saturation is unsure, and a real face may go on reacting.", "rev-vdW-DF2": 323.0, "r²SCAN+rVV10": 323.0, "optB88-vdW": 323.0, "RPBE": 348.0}, {"member": "Ru(chd)(CO)3", "note": "None up to 923 K in rev-vdW-DF2, r²SCAN+rVV10, optB88-vdW and RPBE. Any metal from the precursor by itself grows at this compound face's rates, though it would soon cover the face, so such growth may be false. The precursor's carbon has no sink in the model's main runs, so any that stays shuts the face, and limits the growth by assumption. A lack of deposition by the precursor alone, or a window's upper end, is therefore no sign that it's stable. In the other limit, if its carbon can also become graphite with no barrier, which may be too easy, the precursor alone first goes on depositing at 425 °C in rev-vdW-DF2. Only bare C atoms and chains become graphite, so any other fragments can jam the face, and delay that by over 100 K."}, {"member": "Ru(dmbd)(CO)3", "note": "None up to 923 K in RPBE. Any metal from the precursor by itself grows at this compound face's rates, though it would soon cover the face, so such growth may be false. The precursor's carbon has no sink in the model's main runs, so any that stays shuts the face, and limits the growth by assumption. A lack of deposition by the precursor alone, or a window's upper end, is therefore no sign that it's stable. In the other limit, if its carbon can also become graphite with no barrier, which may be too easy, the precursor alone first goes on depositing at 425 °C in rev-vdW-DF2. Only bare C atoms and chains become graphite, so any other fragments can jam the face, and delay that by over 100 K."}, {"member": "Ru(tmm)(CO)3", "note": "None up to 923 K in RPBE. With shared crowding, 673 K. Any metal from the precursor by itself grows at this compound face's rates, though it would soon cover the face, so such growth may be false. The precursor's carbon has no sink in the model's main runs, so any that stays shuts the face, and limits the growth by assumption. A lack of deposition by the precursor alone, or a window's upper end, is therefore no sign that it's stable. In the other limit, if its carbon can also become graphite with no barrier, which may be too easy, the precursor alone first goes on depositing at 400 °C in rev-vdW-DF2. Only bare C atoms and chains become graphite, so any other fragments can jam the face, and delay that by over 100 K.", "r²SCAN+rVV10": 698.0}, {"member": "Ru3(CO)12", "note": "None up to 923 K in rev-vdW-DF2, r²SCAN+rVV10, optB88-vdW and RPBE. Any metal from the precursor by itself grows at this compound face's rates, though it would soon cover the face, so such growth may be false. The precursor's carbon has no sink in the model's main runs, so any that stays shuts the face, and limits the growth by assumption. A lack of deposition by the precursor alone, or a window's upper end, is therefore no sign that it's stable. In the other limit, if its carbon can also become graphite with no barrier, which may be too easy, the precursor alone first goes on depositing at 425 °C in rev-vdW-DF2. Only bare C atoms and chains become graphite, so any other fragments can jam the face, and delay that by over 100 K."}, {"member": "RuCp2", "note": "None up to 923 K in RPBE. The precursor's carbon has no sink in the model's main runs, so any that stays shuts the face, and limits the growth by assumption. A lack of deposition by the precursor alone, or a window's upper end, is therefore no sign that it's stable. In the other limit, if its carbon can also become graphite with no barrier, which may be too easy, the precursor alone first goes on depositing at 525 °C in rev-vdW-DF2. Only bare C atoms and chains become graphite, so any other fragments can jam the face, and delay that by over 100 K.", "rev-vdW-DF2": 723.0, "r²SCAN+rVV10": 748.0, "optB88-vdW": 623.0}, {"member": "[RuCl2(CO)3]2", "note": "None up to 923 K in rev-vdW-DF2, r²SCAN+rVV10, optB88-vdW and RPBE. Any metal from the precursor by itself grows at this compound face's rates, though it would soon cover the face, so such growth may be false. The precursor's carbon has no sink in the model's main runs, so any that stays shuts the face, and limits the growth by assumption. A lack of deposition by the precursor alone, or a window's upper end, is therefore no sign that it's stable. In the other limit, if its carbon can also become graphite with no barrier, which may be too easy, the precursor alone first goes on depositing at 475 °C in rev-vdW-DF2. Only bare C atoms and chains become graphite, so any other fragments can jam the face, and delay that by over 100 K."}]}, {"quantity": "the lowest temperature at which the precursor by itself goes on depositing if its carbon can also become graphite with no barrier, in K", "methods_and_checks": ["Our own mean-field simulations of thermal ALD on one face of the film, every 25 °C from 50 to 650 °C, with rate constants from plane-wave DFT: rev-vdW-DF2's structures and vibrations, and each functional's single points. Doses are 10 Pa of the precursor for 2 s and 100 Pa of each co-reactant for 10 s. optB88-vdW is close kin to rev-vdW-DF2, and RPBE has no dispersion, which can give a molecule a false barrier to landing. The model has only the film's own surface and buries free carbon only where a quantity says so, so it can miss the decomposition that ends a real window. It assumes that by-products never return, so that an uphill cycle can run, that a dose of Si or B limits itself, and that just one layer of a compound film can react in a cycle, and mixes freely. It also assumes that H and a co-reactant's own species don't crowd the precursor's, though in DFT's layers they do. Many windows rest on that, so a note gives rev-vdW-DF2's value with shared crowding where it differs. Each cycle has its own list of steps, whose choice can change a carbon-bearing precursor's growth hundreds of times, and decide whether there is any. A full layer can jam, since a step's products need their whole size in it, which can give a false lack of growth. Growth can be very sensitive to those sizes: making one residue 7% smaller cut one cycle's a hundredfold, and giving fragments that differ only in H their own sizes, in place of one, moved some onsets by over 200 K, in several functionals alike. Growth counts as the film's where it's near its composition, the precursor doesn't go on depositing with its residues, and no one foreign solid stays favoured, with over one atom a nm² of its foreign elements on the face, through all the doses (in unlimited growth, the precursor's) of the last cycle, or of most of the last ones where they swing. One usually is after some dose, so a real film may be impure. Growth doesn't count as self-limited where a longer dose of the precursor, or of a co-reactant with Al or Zn, was found to raise the deposit steeply, to several layers. All four functionals put every checked deposition from a halide, a carbonyl or RuO4 too far uphill, by about half of its enthalpy's mean size, so a lack of growth, or etching, may be false even where they agree. This model missed our pass mark against published processes (70% of each outcome right, and temperatures within 50 K, better than guessing their median and 75% in order). So did an earlier version, whose cases guided its changes. It ran at its own doses, on flat faces, and is fitted to no case, but wasn't built blind to any. Growth counted, self-limited or not, at any temperature that the paper tried, unless one foreign solid stayed favoured. The figures are rev-vdW-DF2's. Its new cases are too few for a pass. Of 6 processes that grew the metal, it grew it in 3, but all of those are just old cases with one more dose. In 6 that grew an oxide or a nitride, it grew no metal, but nothing else either. For 7 precursors, its temperatures of decomposition were a mean 219 K from the published ones (42% of the absolute temperature; +162 K with its sign), or 120 K (23%; +40 K) if their carbon can become graphite, against 85 K for guessing their median. Many of the published ones are only upper bounds, and one is disputed. On the old cases, which are no test of the changes, it grew the metal in 19 of the 24 that did (RPBE in 4, and rev-vdW-DF2 in 2 if every adsorbate crowds every other), and wrongly in 3 of the 11 that didn't. It was off by 78 K (16%; +58 K) in 18 lowest reported temperatures of growth, against 47 K for guessing, and by 267 K (50%; +255 K) in 8 of decomposition, or 126 K (24%; +37 K) with graphite, against 86 K. Temperatures outside 50 to 650 °C count as those ends, and without graphite 9 of the 15 precursors didn't decompose below 650 °C. Most of the processes that grew the metal burn the ligands of Ru, Rh or Ir, and none confirms the model's growth from a chloride, or of a silicide or an aluminide. The model also missed our pass mark on published processes for Co, Cu, Ni, Pt, W and four nitrides, with no silicide or aluminide among them. They were listed beforehand, but the model was then changed after runs on closely related cycles, and a few weren't calculated. In rev-vdW-DF2 it grew the metal in 13 of 15 that did (7 if every adsorbate crowds every other, and 4 in RPBE), though two of those were only a Cu precursor's own decomposition. The count stayed at 13 until more of nitrogen's steps were added, which made it 14, but that came after these results had been seen, so the gain is no test. It grew the metal in just 2 of 12 more that had been set aside as poorer tests. It grew a conducting nitride in 2 of 10 that did, and only from 450 °C. Of 28 that gave an oxide, another nitride or nothing, it wrongly grew the conductor in 11 (4 with that crowding), and nothing in 14. With O₂ or O₃ as the only co-reactant, all 12 processes of Co, Cu, Ni and W really gave oxides, but it gave the metal in 7. It was off by a mean 122 K (23% of the absolute temperature; +89 K with its sign) in 11 lowest reported temperatures of growth, most of all on the nitrides, against 79 K for guessing their median. In 11 temperatures of decomposition, many only bounds and none on Cu or Ni, it was off by 264 K (51%; +264 K), or 135 K (26%; +84 K) with graphite, against 66 K. Those figures count as 650 °C the 2 that didn't grow below that, and the 7 that didn't decompose (1 with graphite)."], "members": [{"member": "Ru(C6H6)(chd)", "note": "No temperature can be given in r²SCAN+rVV10 and RPBE. Any metal from the precursor by itself grows at this compound face's rates, though it would soon cover the face, so such growth may be false. The precursor's carbon has no sink in the model's main runs, so any that stays shuts the face, and limits the growth by assumption. A lack of deposition by the precursor alone, or a window's upper end, is therefore no sign that it's stable. In the other limit, if its carbon can also become graphite with no barrier, which may be too easy, the precursor alone first goes on depositing at 475 °C in rev-vdW-DF2. Only bare C atoms and chains become graphite, so any other fragments can jam the face, and delay that by over 100 K.", "rev-vdW-DF2": 748.0, "optB88-vdW": 723.0}, {"member": "Ru(CO)5", "note": "Any metal from the precursor by itself grows at this compound face's rates, though it would soon cover the face, so such growth may be false. The precursor's carbon has no sink in the model's main runs, so any that stays shuts the face, and limits the growth by assumption. A lack of deposition by the precursor alone, or a window's upper end, is therefore no sign that it's stable. In the other limit, if its carbon can also become graphite with no barrier, which may be too easy, the precursor alone first goes on depositing at 425 °C in rev-vdW-DF2. Only bare C atoms and chains become graphite, so any other fragments can jam the face, and delay that by over 100 K.", "rev-vdW-DF2": 698.0, "r²SCAN+rVV10": 773.0, "optB88-vdW": 698.0, "RPBE": 798.0}, {"member": "Ru(EtCp)2", "note": "No temperature can be given in rev-vdW-DF2, r²SCAN+rVV10, optB88-vdW and RPBE. Its outcome depends on steps whose tops weren't found. The precursor's carbon has no sink in the model's main runs, so any that stays shuts the face, and limits the growth by assumption. A lack of deposition by the precursor alone, or a window's upper end, is therefore no sign that it's stable. In the other limit, if its carbon can also become graphite with no barrier, which may be too easy, the precursor alone still stops up to 650 °C in rev-vdW-DF2. Other residues, or fragments that don't reach bare C, can still shut the face, so that is no sign of stability either."}, {"member": "Ru(Me-amd)2(CO)2", "note": "No temperature can be given in RPBE. Its outcome depends on steps whose tops weren't found. Any metal from the precursor by itself grows at this compound face's rates, though it would soon cover the face, so such growth may be false. As the precursor lands, a ligand already lets go of much of its hold on the metal, so its binding includes that, and its first barriers aren't those of the whole molecule. Whether a search finds such a form is partly chance, and can make similar precursors' binding differ by over 2 eV. The precursor's carbon has no sink in the model's main runs, so any that stays shuts the face, and limits the growth by assumption. A lack of deposition by the precursor alone, or a window's upper end, is therefore no sign that it's stable. In the other limit, if its carbon can also become graphite with no barrier, which may be too easy, the precursor alone first goes on depositing at 400 °C in rev-vdW-DF2. Only bare C atoms and chains become graphite, so any other fragments can jam the face, and delay that by over 100 K.", "rev-vdW-DF2": 673.0, "r²SCAN+rVV10": 723.0, "optB88-vdW": 698.0}, {"member": "Ru(acac)2(CO)2", "note": "No temperature can be given in rev-vdW-DF2, r²SCAN+rVV10 and optB88-vdW. As the precursor lands, a ligand already lets go of much of its hold on the metal, so its binding includes that, and its first barriers aren't those of the whole molecule. Whether a search finds such a form is partly chance, and can make similar precursors' binding differ by over 2 eV. The precursor's carbon has no sink in the model's main runs, so any that stays shuts the face, and limits the growth by assumption. A lack of deposition by the precursor alone, or a window's upper end, is therefore no sign that it's stable. In the other limit, if its carbon can also become graphite with no barrier, which may be too easy, the precursor alone still stops up to 650 °C in rev-vdW-DF2. Other residues, or fragments that don't reach bare C, can still shut the face, so that is no sign of stability either. Near or below the simulated amounts of O*, DFT's layers rebuild the face or react, so their saturation is unsure, and a real face may go on reacting.", "RPBE": 898.0}, {"member": "Ru(acac)3", "note": "No temperature can be given in rev-vdW-DF2, r²SCAN+rVV10, optB88-vdW and RPBE. With shared crowding, 923 K. The precursor's carbon has no sink in the model's main runs, so any that stays shuts the face, and limits the growth by assumption. A lack of deposition by the precursor alone, or a window's upper end, is therefore no sign that it's stable. In the other limit, if its carbon can also become graphite with no barrier, which may be too easy, the precursor alone still stops up to 650 °C in rev-vdW-DF2. Other residues, or fragments that don't reach bare C, can still shut the face, so that is no sign of stability either. Near or below the simulated amounts of O*, DFT's layers rebuild the face or react, so their saturation is unsure, and a real face may go on reacting."}, {"member": "Ru(chd)(CO)3", "note": "No temperature can be given in RPBE. Any metal from the precursor by itself grows at this compound face's rates, though it would soon cover the face, so such growth may be false. The precursor's carbon has no sink in the model's main runs, so any that stays shuts the face, and limits the growth by assumption. A lack of deposition by the precursor alone, or a window's upper end, is therefore no sign that it's stable. In the other limit, if its carbon can also become graphite with no barrier, which may be too easy, the precursor alone first goes on depositing at 425 °C in rev-vdW-DF2. Only bare C atoms and chains become graphite, so any other fragments can jam the face, and delay that by over 100 K.", "rev-vdW-DF2": 698.0, "r²SCAN+rVV10": 773.0, "optB88-vdW": 698.0}, {"member": "Ru(dmbd)(CO)3", "note": "No temperature can be given in RPBE. Any metal from the precursor by itself grows at this compound face's rates, though it would soon cover the face, so such growth may be false. The precursor's carbon has no sink in the model's main runs, so any that stays shuts the face, and limits the growth by assumption. A lack of deposition by the precursor alone, or a window's upper end, is therefore no sign that it's stable. In the other limit, if its carbon can also become graphite with no barrier, which may be too easy, the precursor alone first goes on depositing at 425 °C in rev-vdW-DF2. Only bare C atoms and chains become graphite, so any other fragments can jam the face, and delay that by over 100 K.", "rev-vdW-DF2": 698.0, "r²SCAN+rVV10": 773.0, "optB88-vdW": 698.0}, {"member": "Ru(tmm)(CO)3", "note": "With shared crowding, 698 K. Any metal from the precursor by itself grows at this compound face's rates, though it would soon cover the face, so such growth may be false. The precursor's carbon has no sink in the model's main runs, so any that stays shuts the face, and limits the growth by assumption. A lack of deposition by the precursor alone, or a window's upper end, is therefore no sign that it's stable. In the other limit, if its carbon can also become graphite with no barrier, which may be too easy, the precursor alone first goes on depositing at 400 °C in rev-vdW-DF2. Only bare C atoms and chains become graphite, so any other fragments can jam the face, and delay that by over 100 K.", "rev-vdW-DF2": 673.0, "r²SCAN+rVV10": 698.0, "optB88-vdW": 698.0, "RPBE": 823.0}, {"member": "Ru3(CO)12", "note": "Any metal from the precursor by itself grows at this compound face's rates, though it would soon cover the face, so such growth may be false. The precursor's carbon has no sink in the model's main runs, so any that stays shuts the face, and limits the growth by assumption. A lack of deposition by the precursor alone, or a window's upper end, is therefore no sign that it's stable. In the other limit, if its carbon can also become graphite with no barrier, which may be too easy, the precursor alone first goes on depositing at 425 °C in rev-vdW-DF2. Only bare C atoms and chains become graphite, so any other fragments can jam the face, and delay that by over 100 K.", "rev-vdW-DF2": 698.0, "r²SCAN+rVV10": 773.0, "optB88-vdW": 698.0, "RPBE": 798.0}, {"member": "RuCp2", "note": "No temperature can be given in RPBE. The precursor's carbon has no sink in the model's main runs, so any that stays shuts the face, and limits the growth by assumption. A lack of deposition by the precursor alone, or a window's upper end, is therefore no sign that it's stable. In the other limit, if its carbon can also become graphite with no barrier, which may be too easy, the precursor alone first goes on depositing at 525 °C in rev-vdW-DF2. Only bare C atoms and chains become graphite, so any other fragments can jam the face, and delay that by over 100 K.", "rev-vdW-DF2": 798.0, "r²SCAN+rVV10": 848.0, "optB88-vdW": 748.0}, {"member": "[RuCl2(CO)3]2", "note": "Any metal from the precursor by itself grows at this compound face's rates, though it would soon cover the face, so such growth may be false. The precursor's carbon has no sink in the model's main runs, so any that stays shuts the face, and limits the growth by assumption. A lack of deposition by the precursor alone, or a window's upper end, is therefore no sign that it's stable. In the other limit, if its carbon can also become graphite with no barrier, which may be too easy, the precursor alone first goes on depositing at 475 °C in rev-vdW-DF2. Only bare C atoms and chains become graphite, so any other fragments can jam the face, and delay that by over 100 K.", "rev-vdW-DF2": 748.0, "r²SCAN+rVV10": 798.0, "optB88-vdW": 798.0, "RPBE": 848.0}], "agreement": {"margin": 25.0, "all methods but RPBE": {"on_each_member's_sign": {"agree": 9, "disagree": 0}, "on_each_pair's_order": {"agree": 8, "disagree": 1, "too_close_to_tell": 27}}, "all methods": {"on_each_member's_sign": {"agree": 9, "disagree": 0}, "on_each_pair's_order": {"agree": 7, "disagree": 1, "too_close_to_tell": 28}}, "optB88-vdW against rev-vdW-DF2": {"on_each_member's_sign": {"agree": 9, "disagree": 0}, "on_each_pair's_order": {"agree": 12, "disagree": 1, "too_close_to_tell": 23}, "mean_difference": 2.78, "mean_absolute_difference_as_percent_of_the_mean_size": 2.7, "mean_absolute_difference_in_changes_between_members_as_percent_of_their_mean_size": 72.7}, "r²SCAN+rVV10 against rev-vdW-DF2": {"on_each_member's_sign": {"agree": 8, "disagree": 0}, "on_each_pair's_order": {"agree": 9, "disagree": 0, "too_close_to_tell": 19}, "mean_difference": 59.4, "mean_absolute_difference_as_percent_of_the_mean_size": 8.4, "mean_absolute_difference_in_changes_between_members_as_percent_of_their_mean_size": 46.0}, "RPBE against rev-vdW-DF2": {"on_each_member's_sign": {"agree": 4, "disagree": 0}, "on_each_pair's_order": {"agree": 2, "disagree": 0, "too_close_to_tell": 4}, "mean_difference": 112.0, "mean_absolute_difference_as_percent_of_the_mean_size": 16.0, "mean_absolute_difference_in_changes_between_members_as_percent_of_their_mean_size": 66.7}}}, {"quantity": "the width of the film's window of self-limited growth up to 400 °C, in K (25 for each temperature in it)", "methods_and_checks": ["Our own mean-field simulations of thermal ALD on one face of the film, every 25 °C from 50 to 650 °C, with rate constants from plane-wave DFT: rev-vdW-DF2's structures and vibrations, and each functional's single points. Doses are 10 Pa of the precursor for 2 s and 100 Pa of each co-reactant for 10 s. optB88-vdW is close kin to rev-vdW-DF2, and RPBE has no dispersion, which can give a molecule a false barrier to landing. The model has only the film's own surface and buries free carbon only where a quantity says so, so it can miss the decomposition that ends a real window. It assumes that by-products never return, so that an uphill cycle can run, that a dose of Si or B limits itself, and that just one layer of a compound film can react in a cycle, and mixes freely. It also assumes that H and a co-reactant's own species don't crowd the precursor's, though in DFT's layers they do. Many windows rest on that, so a note gives rev-vdW-DF2's value with shared crowding where it differs. Each cycle has its own list of steps, whose choice can change a carbon-bearing precursor's growth hundreds of times, and decide whether there is any. A full layer can jam, since a step's products need their whole size in it, which can give a false lack of growth. Growth can be very sensitive to those sizes: making one residue 7% smaller cut one cycle's a hundredfold, and giving fragments that differ only in H their own sizes, in place of one, moved some onsets by over 200 K, in several functionals alike. Growth counts as the film's where it's near its composition, the precursor doesn't go on depositing with its residues, and no one foreign solid stays favoured, with over one atom a nm² of its foreign elements on the face, through all the doses (in unlimited growth, the precursor's) of the last cycle, or of most of the last ones where they swing. One usually is after some dose, so a real film may be impure. Growth doesn't count as self-limited where a longer dose of the precursor, or of a co-reactant with Al or Zn, was found to raise the deposit steeply, to several layers. All four functionals put every checked deposition from a halide, a carbonyl or RuO4 too far uphill, by about half of its enthalpy's mean size, so a lack of growth, or etching, may be false even where they agree. This model missed our pass mark against published processes (70% of each outcome right, and temperatures within 50 K, better than guessing their median and 75% in order). So did an earlier version, whose cases guided its changes. It ran at its own doses, on flat faces, and is fitted to no case, but wasn't built blind to any. Growth counted, self-limited or not, at any temperature that the paper tried, unless one foreign solid stayed favoured. The figures are rev-vdW-DF2's. Its new cases are too few for a pass. Of 6 processes that grew the metal, it grew it in 3, but all of those are just old cases with one more dose. In 6 that grew an oxide or a nitride, it grew no metal, but nothing else either. For 7 precursors, its temperatures of decomposition were a mean 219 K from the published ones (42% of the absolute temperature; +162 K with its sign), or 120 K (23%; +40 K) if their carbon can become graphite, against 85 K for guessing their median. Many of the published ones are only upper bounds, and one is disputed. On the old cases, which are no test of the changes, it grew the metal in 19 of the 24 that did (RPBE in 4, and rev-vdW-DF2 in 2 if every adsorbate crowds every other), and wrongly in 3 of the 11 that didn't. It was off by 78 K (16%; +58 K) in 18 lowest reported temperatures of growth, against 47 K for guessing, and by 267 K (50%; +255 K) in 8 of decomposition, or 126 K (24%; +37 K) with graphite, against 86 K. Temperatures outside 50 to 650 °C count as those ends, and without graphite 9 of the 15 precursors didn't decompose below 650 °C. Most of the processes that grew the metal burn the ligands of Ru, Rh or Ir, and none confirms the model's growth from a chloride, or of a silicide or an aluminide. The model also missed our pass mark on published processes for Co, Cu, Ni, Pt, W and four nitrides, with no silicide or aluminide among them. They were listed beforehand, but the model was then changed after runs on closely related cycles, and a few weren't calculated. In rev-vdW-DF2 it grew the metal in 13 of 15 that did (7 if every adsorbate crowds every other, and 4 in RPBE), though two of those were only a Cu precursor's own decomposition. The count stayed at 13 until more of nitrogen's steps were added, which made it 14, but that came after these results had been seen, so the gain is no test. It grew the metal in just 2 of 12 more that had been set aside as poorer tests. It grew a conducting nitride in 2 of 10 that did, and only from 450 °C. Of 28 that gave an oxide, another nitride or nothing, it wrongly grew the conductor in 11 (4 with that crowding), and nothing in 14. With O₂ or O₃ as the only co-reactant, all 12 processes of Co, Cu, Ni and W really gave oxides, but it gave the metal in 7. It was off by a mean 122 K (23% of the absolute temperature; +89 K with its sign) in 11 lowest reported temperatures of growth, most of all on the nitrides, against 79 K for guessing their median. In 11 temperatures of decomposition, many only bounds and none on Cu or Ni, it was off by 264 K (51%; +264 K), or 135 K (26%; +84 K) with graphite, against 66 K. Those figures count as 650 °C the 2 that didn't grow below that, and the 7 that didn't decompose (1 with graphite)."], "members": [{"member": "Ru(C6H6)(chd)", "note": "Any metal from the precursor by itself grows at this compound face's rates, though it would soon cover the face, so such growth may be false. The precursor's carbon has no sink in the model's main runs, so any that stays shuts the face, and limits the growth by assumption. A lack of deposition by the precursor alone, or a window's upper end, is therefore no sign that it's stable. In the other limit, if its carbon can also become graphite with no barrier, which may be too easy, the precursor alone first goes on depositing at 475 °C in rev-vdW-DF2. Only bare C atoms and chains become graphite, so any other fragments can jam the face, and delay that by over 100 K. No calculated solid limits how fast AlH3 can leave, so that volatility is assumed.", "rev-vdW-DF2": 0.0, "r²SCAN+rVV10": 0.0, "optB88-vdW": 0.0, "RPBE": 0.0}, {"member": "Ru(CO)5", "note": "Any metal from the precursor by itself grows at this compound face's rates, though it would soon cover the face, so such growth may be false. The precursor's carbon has no sink in the model's main runs, so any that stays shuts the face, and limits the growth by assumption. A lack of deposition by the precursor alone, or a window's upper end, is therefore no sign that it's stable. In the other limit, if its carbon can also become graphite with no barrier, which may be too easy, the precursor alone first goes on depositing at 425 °C in rev-vdW-DF2. Only bare C atoms and chains become graphite, so any other fragments can jam the face, and delay that by over 100 K.", "rev-vdW-DF2": 0.0, "r²SCAN+rVV10": 0.0, "optB88-vdW": 0.0, "RPBE": 0.0}, {"member": "Ru(EtCp)2", "note": "Its outcome depends on steps whose tops weren't found. The precursor's carbon has no sink in the model's main runs, so any that stays shuts the face, and limits the growth by assumption. A lack of deposition by the precursor alone, or a window's upper end, is therefore no sign that it's stable. In the other limit, if its carbon can also become graphite with no barrier, which may be too easy, the precursor alone still stops up to 650 °C in rev-vdW-DF2. Other residues, or fragments that don't reach bare C, can still shut the face, so that is no sign of stability either.", "rev-vdW-DF2": 0.0, "r²SCAN+rVV10": 0.0, "optB88-vdW": 0.0, "RPBE": 0.0}, {"member": "Ru(Me-amd)2(CO)2", "note": "Its outcome depends on steps whose tops weren't found. Any metal from the precursor by itself grows at this compound face's rates, though it would soon cover the face, so such growth may be false. As the precursor lands, a ligand already lets go of much of its hold on the metal, so its binding includes that, and its first barriers aren't those of the whole molecule. Whether a search finds such a form is partly chance, and can make similar precursors' binding differ by over 2 eV. The precursor's carbon has no sink in the model's main runs, so any that stays shuts the face, and limits the growth by assumption. A lack of deposition by the precursor alone, or a window's upper end, is therefore no sign that it's stable. In the other limit, if its carbon can also become graphite with no barrier, which may be too easy, the precursor alone first goes on depositing at 400 °C in rev-vdW-DF2. Only bare C atoms and chains become graphite, so any other fragments can jam the face, and delay that by over 100 K.", "rev-vdW-DF2": 0.0, "r²SCAN+rVV10": 0.0, "optB88-vdW": 0.0, "RPBE": 0.0}, {"member": "Ru(acac)2(CO)2", "note": "As the precursor lands, a ligand already lets go of much of its hold on the metal, so its binding includes that, and its first barriers aren't those of the whole molecule. Whether a search finds such a form is partly chance, and can make similar precursors' binding differ by over 2 eV. The precursor's carbon has no sink in the model's main runs, so any that stays shuts the face, and limits the growth by assumption. A lack of deposition by the precursor alone, or a window's upper end, is therefore no sign that it's stable. In the other limit, if its carbon can also become graphite with no barrier, which may be too easy, the precursor alone still stops up to 650 °C in rev-vdW-DF2. Other residues, or fragments that don't reach bare C, can still shut the face, so that is no sign of stability either. Near or below the simulated amounts of O*, DFT's layers rebuild the face or react, so their saturation is unsure, and a real face may go on reacting.", "rev-vdW-DF2": 0.0, "r²SCAN+rVV10": 0.0, "optB88-vdW": 0.0, "RPBE": 0.0}, {"member": "Ru(acac)3", "note": "The precursor's carbon has no sink in the model's main runs, so any that stays shuts the face, and limits the growth by assumption. A lack of deposition by the precursor alone, or a window's upper end, is therefore no sign that it's stable. In the other limit, if its carbon can also become graphite with no barrier, which may be too easy, the precursor alone still stops up to 650 °C in rev-vdW-DF2. Other residues, or fragments that don't reach bare C, can still shut the face, so that is no sign of stability either. In rev-vdW-DF2 at 325 to 350 °C a dose converts or removes nearly all of the main solid in the one layer within reach, so with a deeper reach it might go on. Near or below the simulated amounts of O*, DFT's layers rebuild the face or react, so their saturation is unsure, and a real face may go on reacting.", "rev-vdW-DF2": 0.0, "r²SCAN+rVV10": 0.0, "optB88-vdW": 0.0, "RPBE": 0.0}, {"member": "Ru(chd)(CO)3", "note": "Any metal from the precursor by itself grows at this compound face's rates, though it would soon cover the face, so such growth may be false. The precursor's carbon has no sink in the model's main runs, so any that stays shuts the face, and limits the growth by assumption. A lack of deposition by the precursor alone, or a window's upper end, is therefore no sign that it's stable. In the other limit, if its carbon can also become graphite with no barrier, which may be too easy, the precursor alone first goes on depositing at 425 °C in rev-vdW-DF2. Only bare C atoms and chains become graphite, so any other fragments can jam the face, and delay that by over 100 K.", "rev-vdW-DF2": 0.0, "r²SCAN+rVV10": 0.0, "optB88-vdW": 0.0, "RPBE": 0.0}, {"member": "Ru(dmbd)(CO)3", "note": "Any metal from the precursor by itself grows at this compound face's rates, though it would soon cover the face, so such growth may be false. The precursor's carbon has no sink in the model's main runs, so any that stays shuts the face, and limits the growth by assumption. A lack of deposition by the precursor alone, or a window's upper end, is therefore no sign that it's stable. In the other limit, if its carbon can also become graphite with no barrier, which may be too easy, the precursor alone first goes on depositing at 425 °C in rev-vdW-DF2. Only bare C atoms and chains become graphite, so any other fragments can jam the face, and delay that by over 100 K.", "rev-vdW-DF2": 0.0, "r²SCAN+rVV10": 0.0, "optB88-vdW": 0.0, "RPBE": 0.0}, {"member": "Ru(tmm)(CO)3", "note": "Any metal from the precursor by itself grows at this compound face's rates, though it would soon cover the face, so such growth may be false. The precursor's carbon has no sink in the model's main runs, so any that stays shuts the face, and limits the growth by assumption. A lack of deposition by the precursor alone, or a window's upper end, is therefore no sign that it's stable. In the other limit, if its carbon can also become graphite with no barrier, which may be too easy, the precursor alone first goes on depositing at 400 °C in rev-vdW-DF2. Only bare C atoms and chains become graphite, so any other fragments can jam the face, and delay that by over 100 K. At 300 °C in rev-vdW-DF2; 350 °C in optB88-vdW the cycles don't settle, but swing, and their mean is given. Such swings need the model's uniform layer, and may not be real. In rev-vdW-DF2 at 300 °C a dose converts or removes nearly all of the main solid in the one layer within reach, so with a deeper reach it might go on.", "rev-vdW-DF2": 0.0, "r²SCAN+rVV10": 0.0, "optB88-vdW": 0.0, "RPBE": 0.0}, {"member": "Ru3(CO)12", "note": "Any metal from the precursor by itself grows at this compound face's rates, though it would soon cover the face, so such growth may be false. The precursor's carbon has no sink in the model's main runs, so any that stays shuts the face, and limits the growth by assumption. A lack of deposition by the precursor alone, or a window's upper end, is therefore no sign that it's stable. In the other limit, if its carbon can also become graphite with no barrier, which may be too easy, the precursor alone first goes on depositing at 425 °C in rev-vdW-DF2. Only bare C atoms and chains become graphite, so any other fragments can jam the face, and delay that by over 100 K.", "rev-vdW-DF2": 0.0, "r²SCAN+rVV10": 0.0, "optB88-vdW": 0.0, "RPBE": 0.0}, {"member": "RuCl4", "note": "Any metal from the precursor by itself grows at this compound face's rates, though it would soon cover the face, so such growth may be false. RuCl3 (which is assumed to be as volatile as RuI3) leaves as fast as its vapour pressure in the model allows at 400 to 600 °C in rev-vdW-DF2; 350 to 600 °C in r²SCAN+rVV10; 425 to 650 °C in optB88-vdW. That rate is an upper bound, and the pressure can be several powers of ten off, so any etching, onset or end of growth there is unsure. Each functional takes free RuCl4 at its own lowest spin, with 0 unpaired electrons in rev-vdW-DF2, but 4 in r²SCAN+rVV10. On the face they all began from rev-vdW-DF2's spin, so one that favours another may bind it too weakly, by up to several tenths of an eV. In rev-vdW-DF2 at 250 to 400 °C a dose converts or removes nearly all of the main solid in the one layer within reach, so with a deeper reach it might go on.", "rev-vdW-DF2": 0.0, "r²SCAN+rVV10": 0.0, "optB88-vdW": 0.0, "RPBE": 0.0}, {"member": "RuCp2", "note": "The precursor's carbon has no sink in the model's main runs, so any that stays shuts the face, and limits the growth by assumption. A lack of deposition by the precursor alone, or a window's upper end, is therefore no sign that it's stable. In the other limit, if its carbon can also become graphite with no barrier, which may be too easy, the precursor alone first goes on depositing at 525 °C in rev-vdW-DF2. Only bare C atoms and chains become graphite, so any other fragments can jam the face, and delay that by over 100 K.", "rev-vdW-DF2": 0.0, "r²SCAN+rVV10": 0.0, "optB88-vdW": 0.0, "RPBE": 0.0}, {"member": "RuF5", "note": "No calculated solid limits how fast AlH3 can leave, so that volatility is assumed. AlF or AlF3 or RuF4 (which is assumed to be as volatile as RhF4) leaves as fast as its vapour pressure in the model allows at 375 to 425 °C in rev-vdW-DF2; 150 to 175 and 475 to 650 °C in r²SCAN+rVV10; 150 to 175, 425 and 475 °C in optB88-vdW. That rate is an upper bound, and the pressure can be several powers of ten off, so any etching, onset or end of growth there is unsure. In rev-vdW-DF2 at 400 °C a dose converts or removes nearly all of the main solid in the one layer within reach, so with a deeper reach it might go on. Near or below the simulated amounts of F*, DFT's layers rebuild the face or react, so their saturation is unsure, and a real face may go on reacting.", "rev-vdW-DF2": 0.0, "r²SCAN+rVV10": 0.0, "optB88-vdW": 0.0, "RPBE": 0.0}, {"member": "RuH2(PF3)4", "note": "Any metal from the precursor by itself grows at this compound face's rates, though it would soon cover the face, so such growth may be false. AlF3 leaves as fast as its vapour pressure in the model allows at 425 °C in optB88-vdW. That rate is an upper bound, and the pressure can be several powers of ten off, so any etching, onset or end of growth there is unsure.", "rev-vdW-DF2": 0.0, "r²SCAN+rVV10": 0.0, "optB88-vdW": 0.0, "RPBE": 0.0}, {"member": "RuO4", "note": "RuO3 leaves as fast as its vapour pressure in the model allows at 425 to 475 °C in rev-vdW-DF2. That rate is an upper bound, and the pressure can be several powers of ten off, so any etching, onset or end of growth there is unsure. Near or below the simulated amounts of O*, DFT's layers rebuild the face or react, so their saturation is unsure, and a real face may go on reacting.", "rev-vdW-DF2": 0.0, "r²SCAN+rVV10": 0.0, "optB88-vdW": 0.0, "RPBE": 0.0}, {"member": "[RuCl2(CO)3]2", "note": "Any metal from the precursor by itself grows at this compound face's rates, though it would soon cover the face, so such growth may be false. The precursor's carbon has no sink in the model's main runs, so any that stays shuts the face, and limits the growth by assumption. A lack of deposition by the precursor alone, or a window's upper end, is therefore no sign that it's stable. In the other limit, if its carbon can also become graphite with no barrier, which may be too easy, the precursor alone first goes on depositing at 475 °C in rev-vdW-DF2. Only bare C atoms and chains become graphite, so any other fragments can jam the face, and delay that by over 100 K.", "rev-vdW-DF2": 0.0, "r²SCAN+rVV10": 0.0, "optB88-vdW": 0.0, "RPBE": 0.0}], "agreement": {"margin": 25.0, "all methods but RPBE": {"on_each_member's_sign": {"agree": 0, "disagree": 0, "too_close_to_tell": 16}, "on_each_pair's_order": {"agree": 0, "disagree": 0, "too_close_to_tell": 120}}, "all methods": {"on_each_member's_sign": {"agree": 0, "disagree": 0, "too_close_to_tell": 16}, "on_each_pair's_order": {"agree": 0, "disagree": 0, "too_close_to_tell": 120}}, "r²SCAN+rVV10 against rev-vdW-DF2": {"on_each_member's_sign": {"agree": 0, "disagree": 0, "too_close_to_tell": 16}, "on_each_pair's_order": {"agree": 0, "disagree": 0, "too_close_to_tell": 120}, "mean_difference": 0.0, "mean_absolute_difference_as_percent_of_the_mean_size": null, "mean_absolute_difference_in_changes_between_members_as_percent_of_their_mean_size": null}, "optB88-vdW against rev-vdW-DF2": {"on_each_member's_sign": {"agree": 0, "disagree": 0, "too_close_to_tell": 16}, "on_each_pair's_order": {"agree": 0, "disagree": 0, "too_close_to_tell": 120}, "mean_difference": 0.0, "mean_absolute_difference_as_percent_of_the_mean_size": null, "mean_absolute_difference_in_changes_between_members_as_percent_of_their_mean_size": null}, "RPBE against rev-vdW-DF2": {"on_each_member's_sign": {"agree": 0, "disagree": 0, "too_close_to_tell": 16}, "on_each_pair's_order": {"agree": 0, "disagree": 0, "too_close_to_tell": 120}, "mean_difference": 0.0, "mean_absolute_difference_as_percent_of_the_mean_size": null, "mean_absolute_difference_in_changes_between_members_as_percent_of_their_mean_size": null}}}]}